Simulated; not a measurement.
{"series": "Adsorption of HF on layered materials, beyond DFT", "what_changes": "the material", "about": "These values are gathered from the members' own records, and the series may have further members that aren't given here. A pair of members is compared in the methods that have both. The methods disagree on it if two put it in opposite orders, each by more than any stated margin, and it's otherwise too close to tell if one is within that margin. Signs are counted likewise. A percentage is null where the mean size is within the margin. Agreement between methods doesn't show that they're right.", "quantities": [{"quantity": "adsorption energy, in eV", "methods_and_checks": ["Plane-wave PAW DFT, with one adsorbate in a periodic slab's cell. A learned potential proposed the poses, r²SCAN+rVV10 relaxed the best, and the other functionals took its lowest structure, which they relaxed again on metals and left as it was elsewhere, so another form may be lower in them. Each value is for the lowest structure found in which the adsorbate stays whole, counted from the clean slab and the free adsorbate, and is negative for binding. A member that reacted in every start, or in effect in its lowest structure, is missing. Reactions weren't searched for and no barrier was calculated, so a member with no remark on a lower product may be only metastable too. Members can also differ in their cell, as each one's coverage shows, and unlike surfaces in their slab's thickness and in how fully they're ended. The methods beyond DFT are single points on r²SCAN+rVV10's structures. The RPA takes the whole slab and PBEsol's orbitals, and rSE adds renormalised single excitations. A CCSD(T)-corrected value is RPA+rSE's on the slab, or failing that r²SCAN+rVV10's, plus CCSD(T)'s difference from it on a capped cluster."], "members": [{"member": "a free sheet of graphene", "note": "0.8 per nm²; no bond to the surface; in r²SCAN+rVV10 its class is unchecked against measurements; in RPA its class is unchecked against measurements", "RPA": -0.07, "r²SCAN+rVV10": -0.15, "rev-vdW-DF2": -0.13, "RPBE-D3": -0.16}, {"member": "graphite(0001)", "note": "0.8 per nm²; no bond to the surface; in r²SCAN+rVV10 its class is unchecked against measurements; in RPA its class is unchecked against measurements", "RPA": -0.07, "r²SCAN+rVV10": -0.15, "rev-vdW-DF2": -0.13, "RPBE-D3": -0.16}, {"member": "a free monolayer of h-BN", "note": "0.7 per nm²; hydrogen-bonded; in r²SCAN+rVV10 its class is unchecked against measurements; in CCSD(T) its class is unchecked against measurements", "CCSD(T)-corrected": -0.15, "RPA+rSE": -0.18, "RPA": -0.12, "r²SCAN+rVV10": -0.22, "rev-vdW-DF2": -0.2, "RPBE-D3": -0.21, "HSE06-D3": -0.19, "ωB97M-V": -0.19}, {"member": "a free monolayer of MoS₂", "note": "0.7 per nm²; hydrogen-bonded; in r²SCAN+rVV10 its class is unchecked against measurements; in RPA+rSE its class is unchecked against measurements; a value beyond DFT has a doubt", "RPA+rSE": -0.12, "RPA": -0.07, "r²SCAN+rVV10": -0.16, "rev-vdW-DF2": -0.14, "RPBE-D3": -0.14, "HSE06-D3": -0.16, "ωB97M-V": -0.13}, {"member": "a free monolayer of WS₂", "note": "0.7 per nm²; hydrogen-bonded; in r²SCAN+rVV10 its class is unchecked against measurements; in RPA+rSE its class is unchecked against measurements; a value beyond DFT has a doubt", "RPA+rSE": -0.12, "RPA": -0.07, "r²SCAN+rVV10": -0.15, "rev-vdW-DF2": -0.14, "RPBE-D3": -0.15, "HSE06-D3": -0.16, "ωB97M-V": -0.13}, {"member": "a free monolayer of WSe₂", "note": "0.7 per nm²; hydrogen-bonded; in r²SCAN+rVV10 its class is unchecked against measurements; in RPA+rSE its class is unchecked against measurements; a value beyond DFT has a doubt", "RPA+rSE": -0.12, "RPA": -0.07, "r²SCAN+rVV10": -0.16, "rev-vdW-DF2": -0.14, "RPBE-D3": -0.15, "HSE06-D3": -0.17, "ωB97M-V": -0.13}], "agreement": {"margin": 0.05, "all methods": {"on_each_member's_sign": {"agree": 6, "disagree": 0}, "on_each_pair's_order": {"agree": 0, "disagree": 0, "too_close_to_tell": 15}}, "r²SCAN+rVV10 against RPA": {"on_each_member's_sign": {"agree": 6, "disagree": 0}, "on_each_pair's_order": {"agree": 0, "disagree": 0, "too_close_to_tell": 15}, "mean_difference": -0.0867, "mean_absolute_difference_as_percent_of_the_mean_size": 110.6, "mean_absolute_difference_in_changes_between_members_as_percent_of_their_mean_size": null}, "rev-vdW-DF2 against RPA": {"on_each_member's_sign": {"agree": 6, "disagree": 0}, "on_each_pair's_order": {"agree": 0, "disagree": 0, "too_close_to_tell": 15}, "mean_difference": -0.0683, "mean_absolute_difference_as_percent_of_the_mean_size": 87.2, "mean_absolute_difference_in_changes_between_members_as_percent_of_their_mean_size": null}, "RPBE-D3 against RPA": {"on_each_member's_sign": {"agree": 6, "disagree": 0}, "on_each_pair's_order": {"agree": 0, "disagree": 0, "too_close_to_tell": 15}, "mean_difference": -0.0833, "mean_absolute_difference_as_percent_of_the_mean_size": 106.4, "mean_absolute_difference_in_changes_between_members_as_percent_of_their_mean_size": null}, "RPA+rSE against RPA": {"on_each_member's_sign": {"agree": 4, "disagree": 0}, "on_each_pair's_order": {"agree": 0, "disagree": 0, "too_close_to_tell": 6}, "mean_difference": -0.0525, "mean_absolute_difference_as_percent_of_the_mean_size": 63.6, "mean_absolute_difference_in_changes_between_members_as_percent_of_their_mean_size": null}, "HSE06-D3 against RPA": {"on_each_member's_sign": {"agree": 4, "disagree": 0}, "on_each_pair's_order": {"agree": 0, "disagree": 0, "too_close_to_tell": 6}, "mean_difference": -0.0875, "mean_absolute_difference_as_percent_of_the_mean_size": 106.1, "mean_absolute_difference_in_changes_between_members_as_percent_of_their_mean_size": null}, "ωB97M-V against RPA": {"on_each_member's_sign": {"agree": 4, "disagree": 0}, "on_each_pair's_order": {"agree": 0, "disagree": 0, "too_close_to_tell": 6}, "mean_difference": -0.0625, "mean_absolute_difference_as_percent_of_the_mean_size": 75.8, "mean_absolute_difference_in_changes_between_members_as_percent_of_their_mean_size": null}}}]}